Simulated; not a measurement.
{"formula": "Y10NiZn3", "space_group": "P6_3/mmc", "property": "magnetic ground state among collinear orders", "method": {"name": "r²SCAN", "program": "dft", "known_error": "On metals of V to Ni other than oxides and halides in our tests, it told rightly whether a magnet has a net moment or is an antiferromagnet in 82 of 96, made strong magnets' net moments 14% too large on average, and gave moments to 13 of 22 that have no magnetic order. Its competing phases and elements may have used any of our builds. Put on one zero, their energies agreed within 0.13 meV per atom in nine of ten, but about one magnetic run in fifty ended in another state."}, "structure": {"cell": {"a": 9.557, "c": 9.448}, "sites": [["Y", "2a", 0, 0, 0], ["Y", "6h", 0.5444, 0.0888, 0.25], ["Y", "12k", 0.2079, 0.4158, 0.0645], ["Ni", "2c", "1/3", "2/3", 0.25], ["Zn", "6h", 0.8834, 0.7668, 0.25]], "relaxed_in": "r²SCAN", "starting_structure": "a guess, made by putting other elements into another crystal's structure, and relaxing or resizing it with learned potentials"}, "values": {"magnetic_order": "none", "kind_of_order_is_decided_in_this_method": true, "net_moment_μB_per_formula_unit": 0.0}, "ground_state": {"method": "r²SCAN", "program": "dft", "energy_above_hull_meV_per_atom": 14}, "notes_on_the_results": {"notes": ["No lower state came from starting with parallel spins."]}}